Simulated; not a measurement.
{"material": "Pmc2₁ ScAlN₂(010) [wurtzite (10-10)] on I4/mmm BaO₂(001)", "family": "junctions of semiconductors and insulators", "design": {"substrate": "BaO2", "film": "ScAlN2", "fit": 1}, "method": "One abrupt interface between two stoichiometric slabs in vacuum, at 0 K, with the film strained to the substrate. Indices are on the axes of each space group's standard setting. Each crystal was relaxed beforehand in r²SCAN+rVV10 in VASP. The learned potential PET-MAD ranked its faces and endings, and with D3 chose the arrangement, and but for magnetic metals and some other magnets set the film's thinning and inner displacements and each slab's far face, which DFT holds as they are. r²SCAN+rVV10 in our DFT code (PAW, 480 eV, dipole correction) relaxed up to 6 Å on each side of the interface, and the same atoms of each slab alone, for up to three pairs of endings. The values are those of the pair with the highest work of separation less the cost of its two cuts, which is the potential's less what the bare slabs gain in DFT. Band edges are those of the unstrained bulk crystals in HSE06, plus any spin–orbit shift from r²SCAN in VASP, lined up by the atoms' potentials in each slab's middle, and followed to the interface along any field there.", "check_against_measurements": {"summary": "The valence offsets were compared with published measurements on 103 pairs, whatever face was measured, and the conduction offsets on 40, many of them derived from measured gaps. They were 0.91 and 0.93 eV off (root mean square). Half of the valence offsets were within 0.38 eV, but 19 missed by over 1 eV, and the worst by 3.9 eV. Sorted afterwards, those with a face that is said to be made neutral by a partly filled plane, or with a warning of a field, did no better than predicting no change, and those with a gap of over 6 eV were about 1.2 eV off. The work and the dipole are unchecked. About a fifth of the library was added after this comparison: most of its magnets, ordered alloys and semimetals, every crystal of over 24 atoms, and those with Pr, Nd or a noble gas.", "properties": {"valence offset": {"bar": "missed, with a mean error in a change of 0.92 eV, against a bar of 0.35 and 1.76 for predicting no change", "least_change_taken_as_resolved": "0.95 eV"}, "conduction offset": {"bar": "missed, with a mean error in a change of 0.70 eV, against a bar of 0.35 and 1.42 for predicting no change", "least_change_taken_as_resolved": "0.95 eV"}}}, "known_limit": "Our DFT code often warns that a k-mesh, which is shifted off Γ, lacks the crystal's symmetry. For 107 bulk crystals with that warning, the HSE06 gaps were within 0.1 eV of VASP's. Its effect on the slabs is untested.", "warnings": ["Under this face, ScAlN₂'s ordered cell has planes with unlike shares of Sc and Al, where a random alloy's are alike. So its bare levels and the values belong to this ordering and ending, and needn't be the alloy's.", "ScAlN₂ is a small ordered cell, which stands for a crystal whose mixed atoms are usually disordered. Its gap and band edges may differ from a random one's by a few tenths of an eV.", "Nothing tests how far the two crystals would react in time, or whether this interface could be grown. Other faces, endings or oxygen contents can give very different values."], "caution": "Some of these results are doubtful; see the notes after them.", "substrate": {"formula": "BaO2", "space_group": "I4/mmm", "lattice_lengths_A": [3.79, 3.79, 6.813], "face": "(001)", "cells_in_the_ending": 1, "outer_planes_before_relaxing": "O, Ba at 0.7 Å, O at 1.5 Å", "on_the_relaxed_bare_face": "each element's outermost atom lies at a depth of 0.0 Å for O and 0.8 Å for Ba", "hse06_gap_eV": 3.86, "r2scan_rvv10_gap_without_spin_orbit_coupling_eV": 2.68, "spin_orbit_coupling_included": true, "bare_ionisation_energy_eV": 5.54, "bare_electron_affinity_eV": 1.68}, "film": {"formula": "ScAlN2", "space_group": "Pmc2_1", "lattice_lengths_A": [3.322, 5.916, 4.934], "face": "(010)", "cells_in_the_ending": 1, "outer_planes_before_relaxing": "ScN, AlN at 1.0 Å, AlN at 2.8 Å", "on_the_relaxed_bare_face": "each element's outermost atom lies at a depth of 0.0 Å for Sc, 0.0 Å for N and 0.8 Å for Al", "note": "The lattice lengths are the unstrained crystal's, and the bare levels the strained film's.", "hse06_gap_eV": 4.21, "r2scan_rvv10_gap_without_spin_orbit_coupling_eV": 3.37, "spin_orbit_coupling_included": false, "bare_ionisation_energy_eV": 4.58, "bare_electron_affinity_eV": 0.37}, "fit": "5 cells of ScAlN₂(010) on 6 of BaO₂(001), with [201] along [120], in 86.2 Å² and 268 atoms; the film is strained by +3.1% and +2.1% in the plane and −2.5% along its normal", "values": {"valence_offset_eV": 1.13, "conduction_offset_eV": 1.49, "work_of_separation_J_per_m2": 1.29, "shortest_distance_across_A": 1.51, "interface_dipole_eV": 0.18, "alignment": "staggered (type II), with the lower conduction edge in BaO₂ and the higher valence edge in ScAlN₂"}, "standard_errors": {}, "definitions": {"valence_offset_eV": "The film's valence edge less the substrate's.", "conduction_offset_eV": "The film's conduction edge less the substrate's.", "work_of_separation_J_per_m2": "The energy to part the interface into two relaxed slabs, with the film still strained.", "shortest_distance_across_A": "The shortest distance between an atom of the substrate and one of the film.", "interface_dipole_eV": "How far joining raises the film's levels against the substrate's, from where a common vacuum level puts them."}, "search": ["the learned potential PET-MAD, with D3's dispersion, relaxed 32 placings, and has a work of separation of 1.34 J/m² for this one", "BaO₂ ends, before relaxing and in one cell of its face, in O, Ba at 0.7 Å, O at 1.5 Å", "ScAlN₂ ends, before relaxing and in one cell of its face, in ScN, AlN at 1.0 Å, AlN at 2.8 Å", "ScAlN₂'s indices are on its ordered cell's axes, and its (010) is the (10-10) face of its parent wurtzite"], "other_endings": [], "bonding": "shortest distance across 1.51 Å (N–O, the film's atom first); contacts within 1.17 times their covalent radii and 0.7 Å of both atoms' shortest: N–O 1.2 per nm² at 1.51 Å, Sc–O 8.1 per nm² at 2.06–2.68 Å, N–Ba 4.6 per nm² at 2.93–3.19 Å", "structure": {"cell_A": [[3.79, 7.581, 0.0], [-7.581, 7.581, 0.0], [0.0, 0.0, 56.0]], "symbols": "O Ba O O Ba O O Ba O O Ba O O Ba O O Ba O O Ba O O Ba O O Ba O O Ba O O Ba O O Ba O O Ba O O Ba O O Ba O O Ba O O Ba O O Ba O O Ba O O Ba O O Ba O O Ba O O Ba O O Ba O O Ba O O Ba O O Ba O O Ba O O Ba O O Ba O O Ba O O Ba O O Ba O O Ba O O Ba O O Ba O Sc N Al N N Al N Sc Sc N Al N N Al N Sc Sc N Al N N Al N Sc Sc N Al N N Al N Sc Sc N Al N N Al N Sc Sc N Al N N Al N Sc Sc N Al N N Al N Sc Sc N Al N N Al N Sc Sc N Al N N Al N Sc Sc N Al N N Al N Sc Sc N Al N N Al N Sc Sc N Al N N Al N Sc Sc N Al N N Al N Sc Sc N Al N N Al N Sc Sc N Al N N Al N Sc Sc N Al N N Al N Sc Sc N Al N N Al N Sc Sc N Al N N Al N Sc Sc N Al N N Al N Sc Sc N Al N N Al N Sc", "substrate_atoms": 108, "positions_from_the_learned_potential_A": [[-0.0, 7.57, 7.22], [-1.9, 5.67, 7.98], [-0.01, 11.36, 8.71], [-1.9, 5.69, 10.62], [-0.0, 11.36, 11.36], [-1.9, 5.69, 12.1], [-0.0, 7.58, 14.01], [-1.9, 5.69, 14.76], [-3.79, 3.79, 15.5], [-1.9, 5.69, 17.42], [-3.79, 3.79, 18.16], [-1.9, 5.69, 18.91], [-0.0, 7.58, 20.83], [-1.89, 5.67, 21.5], [-0.07, 11.4, 22.33], [-1.88, 5.68, 24.05], [-3.9, 4.0, 25.2], [-1.82, 5.67, 25.54], [-0.0, 11.36, 7.22], [-1.9, 9.46, 7.98], [-3.8, 7.57, 8.71], [-1.9, 9.48, 10.62], [-3.79, 7.57, 11.36], [-1.9, 9.48, 12.1], [-0.0, 11.37, 14.01], [-1.9, 9.48, 14.76], [-3.79, 7.58, 15.5], [-1.9, 9.48, 17.42], [-3.79, 7.58, 18.16], [-1.9, 9.48, 18.91], [-0.0, 11.37, 20.83], [-1.87, 9.48, 21.54], [-3.76, 7.52, 22.29], [-1.74, 9.38, 24.52], [-3.77, 7.56, 24.72], [-1.84, 9.09, 25.95], [-3.79, 7.57, 7.22], [-1.9, 13.25, 7.98], [-3.8, 11.36, 8.71], [-1.9, 13.27, 10.62], [-3.79, 11.36, 11.36], [-5.69, 5.69, 12.1], [-3.79, 7.58, 14.01], [-1.9, 13.27, 14.76], [-3.79, 11.37, 15.5], [-1.9, 13.27, 17.42], [-3.79, 11.37, 18.16], [-5.69, 5.69, 18.91], [-3.79, 7.58, 20.83], [-1.92, 13.26, 21.47], [-3.73, 11.4, 22.33], [-2.08, 13.42, 24.99], [-3.98, 11.07, 25.18], [-5.9, 6.49, 26.32], [-3.79, 11.36, 7.22], [-5.69, 9.46, 7.98], [3.78, 7.57, 8.71], [-5.69, 9.48, 10.62], [3.79, 7.57, 11.36], [-5.69, 9.48, 12.1], [-3.79, 11.37, 14.01], [-5.69, 9.48, 14.76], [-7.58, 7.58, 15.5], [-5.69, 9.48, 17.42], [0.0, 0.0, 18.16], [-5.69, 9.48, 18.91], [-3.79, 11.37, 20.83], [-5.67, 9.45, 21.63], [3.74, 7.56, 22.32], [-5.59, 9.32, 24.21], [-0.02, 0.36, 25.05], [1.21, 2.79, 26.76], [-3.79, 15.15, 7.22], [1.89, 5.67, 7.98], [-0.01, 3.78, 8.71], [1.89, 5.69, 10.62], [-0.0, 3.78, 11.36], [1.9, 5.69, 12.1], [3.79, 7.58, 14.01], [1.9, 5.69, 14.76], [0.0, 3.79, 15.5], [1.9, 5.69, 17.42], [0.0, 3.79, 18.16], [1.9, 5.69, 18.91], [3.79, 7.58, 20.83], [1.93, 5.68, 21.52], [0.02, 3.8, 22.29], [2.09, 5.61, 24.59], [-0.02, 3.81, 24.73], [2.11, 5.6, 26.09], [-0.0, 3.78, 7.22], [1.89, 9.46, 7.98], [-0.01, 7.57, 8.71], [1.89, 9.48, 10.62], [-0.0, 7.57, 11.36], [-1.9, 1.9, 12.1], [-0.0, 3.79, 14.01], [-1.9, 1.9, 14.76], [0.0, 7.58, 15.5], [1.9, 9.48, 17.42], [0.0, 7.58, 18.16], [-1.9, 1.9, 18.91], [-0.0, 3.79, 20.83], [1.87, 9.48, 21.52], [0.05, 7.58, 22.32], [-2.14, 2.14, 24.35], [0.12, 7.4, 25.08], [-2.04, 2.21, 25.81], [-0.34, 6.27, 48.78], [-1.71, 9.01, 48.76], [-3.0, 7.82, 48.0], [-2.14, 6.09, 47.86], [-3.28, 8.36, 46.19], [-4.12, 10.04, 46.09], [-0.53, 6.65, 45.24], [-1.5, 8.59, 45.2], [-0.36, 6.31, 43.14], [-1.66, 8.92, 43.1], [-2.98, 7.76, 42.22], [-2.14, 6.08, 42.11], [-3.27, 8.35, 40.47], [-4.12, 10.03, 40.35], [-0.52, 6.65, 39.47], [-1.5, 8.59, 39.43], [-0.36, 6.31, 37.37], [-1.66, 8.92, 37.33], [-2.98, 7.76, 36.45], [-2.14, 6.08, 36.34], [-3.27, 8.35, 34.7], [-4.12, 10.03, 34.59], [-0.52, 6.65, 33.7], [-1.5, 8.59, 33.67], [-0.37, 6.33, 31.59], [-1.68, 8.92, 31.55], [-3.0, 7.78, 30.66], [-2.16, 6.1, 30.56], [-3.32, 8.37, 28.86], [-4.09, 10.14, 28.8], [-0.46, 6.61, 28.01], [-1.49, 8.48, 27.92], [-2.61, 10.82, 48.78], [-3.98, 13.56, 48.76], [2.3, 4.78, 48.0], [-4.42, 10.64, 47.86], [2.03, 5.33, 46.19], [1.19, 7.01, 46.09], [-2.8, 11.2, 45.24], [-3.77, 13.14, 45.2], [-2.63, 10.86, 43.14], [-3.93, 13.47, 43.1], [2.33, 4.73, 42.22], [-4.41, 10.62, 42.11], [2.03, 5.32, 40.47], [1.19, 7.0, 40.35], [-2.8, 11.19, 39.47], [-3.77, 13.14, 39.43], [-2.63, 10.86, 37.37], [-3.93, 13.47, 37.33], [2.33, 4.73, 36.45], [-4.41, 10.62, 36.34], [2.03, 5.32, 34.7], [1.19, 7.0, 34.59], [-2.8, 11.19, 33.7], [-3.77, 13.14, 33.67], [-2.64, 10.86, 31.62], [-3.92, 13.45, 31.61], [2.35, 4.72, 30.72], [-4.41, 10.61, 30.6], [2.1, 5.4, 29.01], [1.23, 7.08, 28.88], [-2.9, 11.37, 27.96], [-3.77, 13.28, 27.88], [2.7, 7.79, 48.78], [-2.47, 2.95, 48.76], [0.03, 9.33, 48.0], [0.89, 7.61, 47.86], [-0.24, 9.88, 46.19], [-1.08, 11.56, 46.09], [2.51, 8.17, 45.24], [-2.25, 2.53, 45.2], [2.67, 7.83, 43.14], [-2.42, 2.86, 43.1], [0.05, 9.28, 42.22], [0.9, 7.59, 42.11], [-0.24, 9.87, 40.47], [-1.08, 11.55, 40.35], [2.51, 8.16, 39.47], [-2.25, 2.52, 39.43], [2.67, 7.83, 37.37], [-2.42, 2.86, 37.33], [0.05, 9.28, 36.45], [0.9, 7.59, 36.34], [-0.24, 9.87, 34.7], [-1.08, 11.55, 34.59], [2.51, 8.16, 33.7], [-2.25, 2.52, 33.67], [2.68, 7.82, 31.63], [-2.43, 2.88, 31.57], [0.04, 9.3, 30.68], [0.89, 7.63, 30.64], [-0.25, 9.81, 28.87], [-1.14, 11.53, 28.79], [2.57, 8.17, 28.06], [-2.17, 2.41, 27.91], [-3.37, 4.75, 48.78], [-4.74, 7.5, 48.76], [-6.04, 6.3, 48.0], [-1.39, 12.16, 47.86], [-6.31, 6.85, 46.19], [0.43, 0.94, 46.09], [-3.56, 5.14, 45.24], [-4.53, 7.08, 45.2], [-3.39, 4.8, 43.14], [-4.69, 7.41, 43.1], [-6.01, 6.24, 42.22], [-1.38, 12.14, 42.11], [-6.3, 6.83, 40.47], [0.43, 0.94, 40.35], [-3.56, 5.13, 39.47], [-4.53, 7.07, 39.43], [-3.39, 4.8, 37.37], [-4.69, 7.41, 37.33], [-6.01, 6.24, 36.45], [-1.38, 12.14, 36.34], [-6.3, 6.83, 34.7], [0.43, 0.94, 34.59], [-3.56, 5.13, 33.7], [-4.53, 7.07, 33.67], [-3.39, 4.82, 31.6], [-4.68, 7.38, 31.58], [-6.01, 6.22, 30.74], [-1.38, 12.11, 30.59], [-6.31, 6.89, 29.03], [0.4, 0.99, 28.91], [-3.6, 5.08, 27.97], [-4.57, 6.87, 28.02], [-5.64, 9.3, 48.78], [0.57, 4.46, 48.76], [-0.73, 3.27, 48.0], [0.13, 1.54, 47.86], [-1.0, 3.82, 46.19], [-1.84, 5.49, 46.09], [-5.83, 9.68, 45.24], [0.78, 4.04, 45.2], [-5.67, 9.35, 43.14], [0.61, 4.37, 43.1], [-0.7, 3.21, 42.22], [0.14, 1.53, 42.11], [-1.0, 3.8, 40.47], [-1.84, 5.48, 40.35], [-5.83, 9.68, 39.47], [0.78, 4.04, 39.43], [-5.67, 9.35, 37.37], [0.61, 4.37, 37.33], [-0.7, 3.21, 36.45], [0.14, 1.53, 36.34], [-1.0, 3.8, 34.7], [-1.84, 5.48, 34.59], [-5.83, 9.68, 33.7], [0.78, 4.04, 33.67], [-5.64, 9.33, 31.63], [0.61, 4.4, 31.57], [-0.7, 3.23, 30.7], [0.15, 1.56, 30.66], [-1.02, 3.79, 28.92], [-1.89, 5.47, 28.79], [-5.95, 9.91, 28.12], [0.71, 4.39, 27.97]], "relaxed_positions_A": [[-0.0, 7.57, 7.22], [-1.9, 5.67, 7.98], [-0.01, 11.36, 8.71], [-1.9, 5.69, 10.62], [-0.0, 11.36, 11.36], [-1.9, 5.69, 12.1], [0.0, 7.58, 14.01], [-1.9, 5.69, 14.76], [-3.79, 3.79, 15.5], [-1.9, 5.69, 17.42], [-3.79, 3.79, 18.16], [-1.9, 5.69, 18.91], [0.0, 7.58, 20.83], [-1.89, 5.67, 21.53], [-0.08, 11.4, 22.31], [-1.92, 5.66, 24.06], [-3.93, 4.01, 25.27], [-1.84, 5.68, 25.54], [-0.0, 11.36, 7.22], [-1.9, 9.46, 7.98], [-3.8, 7.57, 8.71], [-1.9, 9.48, 10.62], [-3.79, 7.57, 11.36], [-1.9, 9.48, 12.1], [0.0, 11.37, 14.01], [-1.9, 9.48, 14.76], [-3.79, 7.58, 15.5], [-1.9, 9.48, 17.42], [-3.79, 7.58, 18.16], [-1.9, 9.48, 18.91], [0.0, 11.37, 20.83], [-1.87, 9.47, 21.59], [-3.77, 7.52, 22.28], [-1.73, 9.36, 24.49], [-3.77, 7.57, 24.73], [-1.86, 9.11, 25.94], [-3.79, 7.57, 7.22], [-1.9, 13.25, 7.98], [-3.8, 11.36, 8.71], [-1.9, 13.27, 10.62], [-3.79, 11.36, 11.36], [-5.69, 5.69, 12.1], [-3.79, 7.58, 14.01], [-1.9, 13.27, 14.76], [-3.79, 11.37, 15.5], [-1.9, 13.27, 17.42], [-3.79, 11.37, 18.16], [-5.69, 5.69, 18.91], [-3.79, 7.58, 20.83], [-1.93, 13.28, 21.51], [-3.73, 11.4, 22.32], [-2.09, 13.43, 24.93], [-3.98, 11.07, 25.19], [-5.87, 6.47, 26.29], [-3.79, 11.36, 7.22], [-5.69, 9.46, 7.98], [3.78, 7.57, 8.71], [-5.69, 9.48, 10.62], [3.79, 7.57, 11.36], [-5.69, 9.48, 12.1], [-3.79, 11.37, 14.01], [-5.69, 9.48, 14.76], [-7.58, 7.58, 15.5], [-5.69, 9.48, 17.42], [0.0, 0.0, 18.16], [-5.69, 9.48, 18.91], [-3.79, 11.37, 20.83], [-5.67, 9.46, 21.65], [3.73, 7.57, 22.31], [-5.59, 9.32, 24.19], [-0.03, 0.36, 25.09], [1.22, 2.77, 26.73], [-3.79, 15.15, 7.22], [1.89, 5.67, 7.98], [-0.01, 3.78, 8.71], [1.89, 5.69, 10.62], [-0.0, 3.78, 11.36], [1.9, 5.69, 12.1], [3.79, 7.58, 14.01], [1.9, 5.69, 14.76], [0.0, 3.79, 15.5], [1.9, 5.69, 17.42], [0.0, 3.79, 18.16], [1.9, 5.69, 18.91], [3.79, 7.58, 20.83], [1.93, 5.68, 21.57], [0.02, 3.8, 22.29], [2.08, 5.6, 24.55], [-0.04, 3.82, 24.74], [2.12, 5.61, 26.05], [-0.0, 3.78, 7.22], [1.89, 9.46, 7.98], [-0.01, 7.57, 8.71], [1.89, 9.48, 10.62], [-0.0, 7.57, 11.36], [-1.9, 1.9, 12.1], [0.0, 3.79, 14.01], [-1.9, 1.9, 14.76], [0.0, 7.58, 15.5], [1.9, 9.48, 17.42], [0.0, 7.58, 18.16], [-1.9, 1.9, 18.91], [0.0, 3.79, 20.83], [1.86, 9.49, 21.57], [0.05, 7.56, 22.32], [-2.14, 2.15, 24.34], [0.12, 7.4, 25.12], [-2.07, 2.19, 25.8], [-0.33, 6.28, 48.78], [-1.71, 9.02, 48.77], [-3.0, 7.82, 48.0], [-2.14, 6.1, 47.87], [-3.27, 8.37, 46.2], [-4.11, 10.05, 46.09], [-0.52, 6.66, 45.24], [-1.49, 8.6, 45.2], [-0.36, 6.32, 43.15], [-1.66, 8.93, 43.11], [-2.98, 7.77, 42.23], [-2.13, 6.08, 42.11], [-3.27, 8.36, 40.47], [-4.11, 10.04, 40.36], [-0.52, 6.66, 39.48], [-1.49, 8.6, 39.44], [-0.36, 6.32, 37.38], [-1.66, 8.93, 37.34], [-2.98, 7.77, 36.46], [-2.13, 6.08, 36.34], [-3.27, 8.36, 34.7], [-4.11, 10.04, 34.59], [-0.52, 6.66, 33.71], [-1.49, 8.6, 33.67], [-0.37, 6.34, 31.6], [-1.67, 8.93, 31.56], [-2.99, 7.77, 30.66], [-2.14, 6.09, 30.56], [-3.31, 8.36, 28.86], [-4.07, 10.14, 28.8], [-0.46, 6.63, 27.99], [-1.48, 8.49, 27.92], [-2.61, 10.83, 48.78], [-3.98, 13.57, 48.77], [2.3, 4.79, 48.0], [-4.42, 10.65, 47.87], [2.03, 5.34, 46.2], [1.19, 7.02, 46.09], [-2.8, 11.21, 45.24], [-3.77, 13.15, 45.2], [-2.63, 10.87, 43.15], [-3.93, 13.48, 43.11], [2.33, 4.74, 42.23], [-4.41, 10.63, 42.11], [2.04, 5.33, 40.47], [1.19, 7.01, 40.36], [-2.8, 11.2, 39.48], [-3.77, 13.15, 39.44], [-2.63, 10.87, 37.38], [-3.93, 13.48, 37.34], [2.33, 4.74, 36.46], [-4.41, 10.63, 36.34], [2.04, 5.33, 34.7], [1.19, 7.01, 34.59], [-2.8, 11.2, 33.71], [-3.77, 13.15, 33.67], [-2.63, 10.86, 31.62], [-3.92, 13.47, 31.61], [2.36, 4.73, 30.72], [-4.4, 10.61, 30.59], [2.12, 5.39, 29.0], [1.24, 7.06, 28.87], [-2.88, 11.37, 27.95], [-3.76, 13.27, 27.88], [2.7, 7.8, 48.78], [-2.46, 2.96, 48.77], [0.03, 9.34, 48.0], [0.89, 7.62, 47.87], [-0.24, 9.89, 46.2], [-1.08, 11.56, 46.09], [2.51, 8.18, 45.24], [-2.25, 2.54, 45.2], [2.68, 7.84, 43.15], [-2.42, 2.87, 43.11], [0.06, 9.28, 42.23], [0.9, 7.6, 42.11], [-0.24, 9.87, 40.47], [-1.08, 11.56, 40.36], [2.51, 8.17, 39.48], [-2.25, 2.53, 39.44], [2.68, 7.84, 37.38], [-2.42, 2.87, 37.34], [0.06, 9.28, 36.46], [0.9, 7.6, 36.34], [-0.24, 9.87, 34.7], [-1.08, 11.56, 34.59], [2.51, 8.17, 33.71], [-2.25, 2.53, 33.67], [2.68, 7.83, 31.63], [-2.43, 2.89, 31.57], [0.05, 9.3, 30.68], [0.9, 7.63, 30.63], [-0.24, 9.82, 28.86], [-1.13, 11.53, 28.79], [2.57, 8.17, 28.04], [-2.15, 2.41, 27.91], [-3.37, 4.76, 48.78], [-4.74, 7.51, 48.77], [-6.03, 6.31, 48.0], [-1.38, 12.17, 47.87], [-6.31, 6.86, 46.2], [0.43, 0.95, 46.09], [-3.56, 5.14, 45.24], [-4.53, 7.09, 45.2], [-3.39, 4.81, 43.15], [-4.69, 7.41, 43.11], [-6.01, 6.25, 42.23], [-1.37, 12.15, 42.11], [-6.3, 6.84, 40.47], [0.44, 0.94, 40.36], [-3.55, 5.14, 39.48], [-4.53, 7.08, 39.44], [-3.39, 4.81, 37.38], [-4.69, 7.41, 37.34], [-6.01, 6.25, 36.46], [-1.37, 12.15, 36.34], [-6.3, 6.84, 34.7], [0.44, 0.94, 34.59], [-3.55, 5.14, 33.71], [-4.53, 7.08, 33.67], [-3.39, 4.82, 31.6], [-4.68, 7.4, 31.58], [-6.01, 6.22, 30.74], [-1.37, 12.11, 30.59], [-6.3, 6.88, 29.02], [0.41, 0.98, 28.91], [-3.6, 5.1, 27.97], [-4.57, 6.89, 28.01], [-5.64, 9.31, 48.78], [0.57, 4.47, 48.77], [-0.73, 3.28, 48.0], [0.13, 1.55, 47.87], [-1.0, 3.82, 46.2], [-1.84, 5.5, 46.09], [-5.83, 9.69, 45.24], [0.78, 4.05, 45.2], [-5.66, 9.36, 43.15], [0.62, 4.38, 43.11], [-0.7, 3.22, 42.23], [0.14, 1.54, 42.11], [-1.0, 3.81, 40.47], [-1.84, 5.49, 40.36], [-5.83, 9.69, 39.48], [0.78, 4.05, 39.44], [-5.66, 9.36, 37.38], [0.62, 4.38, 37.34], [-0.7, 3.22, 36.46], [0.14, 1.54, 36.34], [-1.0, 3.81, 34.7], [-1.84, 5.49, 34.59], [-5.83, 9.69, 33.71], [0.78, 4.05, 33.67], [-5.64, 9.34, 31.63], [0.61, 4.41, 31.57], [-0.7, 3.24, 30.7], [0.15, 1.56, 30.66], [-1.01, 3.79, 28.92], [-1.88, 5.47, 28.78], [-5.92, 9.86, 28.08], [0.74, 4.34, 27.98]], "largest_force_eV_per_A": 0.029}, "notes_on_the_results": {"warnings": ["The joined cell has rearranged, moving an atom of O in BaO₂ by 1.5 Å, and another search could end elsewhere.", "The crystals have begun to react or mix, and the values include that. These atoms have lost at least half of their shortest bonds to their own crystal, and are bonded to the other: 1 O of BaO₂ (from O to N)."]}, "run_times": ["structure search with the learned potential PET-MAD and D3 (268 atoms): 640 s on 16 vCPUs (AMD EPYC).", "r²SCAN+rVV10 potentials and edges of a bulk crystal in our DFT code, 2 runs (3 to 8 atoms): 4 s each on 16 vCPUs (AMD EPYC, Intel Xeon).", "HSE06 band edges of a bulk crystal in our DFT code, 2 runs (3 to 8 atoms): 5 to 8 s each on 16 vCPUs (AMD EPYC).", "r²SCAN+rVV10 relaxation of a slab in our DFT code, 3 runs (108 to 268 atoms): 43 to 1,199 s each on 16 vCPUs (AMD EPYC).", "r²SCAN+rVV10 single point of a slab in our DFT code, 3 runs (108 to 268 atoms): 39 to 385 s each on 16 vCPUs (AMD EPYC, Intel Xeon)."]}